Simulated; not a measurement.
{"formula": "Ca4Pt4Ge3", "space_group": "C2/c", "property": "Bader charges", "method": {"name": "r²SCAN, with Bader's analysis of the density", "program": "our DFT code", "known_error": "In our tests on over 100 crystals, our DFT code's and VASP's mean charges of an element differed by 0.01 e in the median, and by about 0.3 e at most, in perchlorates, where our DFT code's match a calculation with all the electrons."}, "notes": ["Sites are numbered by element in the order of the structure's list, and are given only where an element's atoms differ by 0.05 e or more.", "A Bader charge is not an oxidation state: in a salt it's usually smaller, and in an alloy it also counts how the atoms share the space.", "Our own script averages the atoms' charges, and gives any maximum of the density on a bond between two like atoms of a non-metal or metalloid to those atoms.", "Electrons between the atoms, as in an electride, count as an atom's unless the density has a maximum there.", "The values leave out spin–orbit coupling."], "structure": {"cell": {"a": 21.157, "b": 5.709, "c": 7.966, "beta": 110.35}, "sites": [["Ca", "8f", 0.0679, 0.139, 0.1758], ["Ca", "8f", 0.1703, 0.3783, 0.9088], ["Pt", "8f", 0.0615, 0.357, 0.5268], ["Pt", "8f", 0.2192, 0.1392, 0.3237], ["Ge", "4e", 0, 0.617, 0.25], ["Ge", "8f", 0.1709, 0.1332, 0.5707]], "relaxed_in": "r²SCAN", "starting_structure": "a guess, made by putting other elements into another crystal's structure, and relaxing or resizing it with learned potentials"}, "values": {"mean_charges_e": {"Ca": 1.4, "Pt": -1.32, "Ge": -0.11}, "charges_of_unlike_sites_e": {"Pt1": -1.41, "Pt2": -1.23, "Ge1": -0.22, "Ge2": -0.05}, "mean_basin_volumes_Å3": {"Ca": 13.5, "Pt": 27.7, "Ge": 20.2}}, "ground_state": {"method": "r²SCAN", "program": "our DFT code", "energy_above_hull_meV_per_atom": 0, "magnetic_order": "none"}, "run_times": {"this_property": ["Our DFT code, r²SCAN single point with Bader charges (22 atoms, 200 k-points): 39 s on 16 vCPUs (AMD EPYC)."]}}